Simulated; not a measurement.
{"formula": "BaEuSiS4", "space_group": "P2_1/m", "property": "effective masses", "method": {"name": "r²SCAN+rVV10 without spin–orbit coupling or phonons, as the bare bands' conductivity masses, averaged over each edge's carriers at 300 K", "program": "The DFT code and BoltzTraP2 26.3.1", "known_error": "We have no test on magnets or on bands as narrow as its holes', whose masses depend strongly on the functional, and whose real carriers often hop as small polarons."}, "notes": ["A carrier's mass is the harmonic mean over directions.", "The distance to the next band is the least at one k-point, among the states within 0.1 eV of the edge.", "A density-of-states mass is that of one band with both spins which would hold as many carriers.", "Spin–orbit coupling on its heavy atoms can change the masses markedly.", "The moments are held in their order, which a real crystal may have lost at 300 K. Another order, even of nearly the same energy, can halve or double a heavy mass.", "Values are capped at 50 mₑ. A heavier mass is only rough, and the interpolation's noise can make it far too light.", "r²SCAN+rVV10 puts europium's filled 4f states too high, so the holes here may be theirs where a real crystal's aren't.", "Coordinates of k are in the reciprocal axes of the conventional cell.", "The remaining notes are on the crystal's structure and ground state.", "r²SCAN can make the volume of a compound of divalent Eu 5% too small.", "r²SCAN puts europium's filled 4f states too high, so the real gap may be much wider than r²SCAN's.", "r²SCAN+rVV10 can choose the wrong magnetic order, or give one to a crystal that really has none."], "caution": "Some of these results are doubtful; see the notes after them.", "values": {"electron_mass_mₑ": 0.86, "electron_masses_by_direction_mₑ": {"along c": 0.58, "along b": 0.86, "normal to the bc plane": 1.7}, "electron_density_of_states_mass_mₑ": 0.66, "effective_density_of_conduction_states_at_300_K_per_cm3": 1.3e+19, "conduction_bottom_at": "zone-boundary point k = (0.5, 0, 0)", "distance_to_the_next_conduction_band_of_its_spin_eV": 0.72, "distance_to_the_conduction_bottom_of_the_other_spin_eV": 0.22, "hole_mass_mₑ": "over 50", "hole_masses_by_direction_mₑ": {"along b": 28, "at 9° from [10−1]": "over 50", "at 7° from [101]": "over 50"}, "hole_density_of_states_mass_mₑ": 16, "effective_density_of_valence_states_at_300_K_per_cm3": 1.6e+21, "valence_top_at": "Γ", "distance_to_the_next_valence_band_of_its_spin_eV": 0.0, "distance_to_the_valence_top_of_the_other_spin_eV": 2.56}, "structure": {"cell": {"a": 6.496, "b": 6.644, "c": 8.543, "beta": 108.7}, "sites": [["Ba", "2e", 0.2152, 0.25, 0.424], ["Eu", "2e", 0.2819, 0.25, 0.9534], ["Si", "2e", 0.7097, 0.25, 0.8034], ["S", "2e", 0.8861, 0.25, 0.0584], ["S", "2e", 0.9075, 0.25, 0.6472], ["S", "4f", 0.502, 0.4988, 0.2503]], "relaxed_in": "r²SCAN+rVV10", "starting_structure": "a guess, made by putting other elements into another crystal's structure, and relaxing or resizing it with learned potentials"}, "ground_state": {"method": "r²SCAN+rVV10", "program": "dft", "energy_above_hull_meV_per_atom": 0, "magnetic_order": "ferromagnetic", "kind_of_order_is_decided_in_this_method": false}, "notes_on_the_results": {"notes": ["Holes, whose edge lies at Γ: 27.9 mₑ along b, 260 at 9° from [10−1] and 430 at 7° from [101], with a harmonic mean of 71. Their density-of-states mass, that of one band with both spins which would hold as many carriers as all their valleys do, is 16.2 mₑ. At the edge's own wavevector, the next band of its spin lies 0.07 eV lower. Among the states within 0.1 eV of the edge, that vertical distance falls to zero. The other spin's edge lies about 2.56 eV lower.", "The gap of these bands, 0.48 eV, is well under HSE06's, 2.27, so their edges may be other states than the real ones, or have other shapes.", "The remaining notes are on the crystal's structure and ground state.", "The magnetic order is undecided, since the lowest states are too close to rank with confidence.", "The gap depends on the order: in r²SCAN+rVV10 and on the same k-points, another state, with opposed spins and no net moment, has a gap that is 0.08 eV wider."]}, "run_times": {"this_property": ["r²SCAN+rVV10 single point with band energies, 5 runs (14 atoms, 120 k-points, spin-polarised): from 29 s (bands at 53 k-points) to 82 s (bands at 320 k-points) on 16 vCPUs (Intel Xeon), summing to 4.2 min.", "BoltzTraP2, band interpolation and Boltzmann transport (14 atoms, 18 bands, 474 irreducible k-points): 8 s on 4 vCPUs (AMD EPYC).", "Together these used 68 vCPU-minutes."]}}